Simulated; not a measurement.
{"formula": "Fr2HfTe3O12", "space_group": "R-3m", "property": "effective masses", "method": {"name": "r²SCAN without spin–orbit coupling or phonons, as the bare bands' conductivity masses, averaged over each edge's carriers at 300 K", "program": "The DFT code and BoltzTraP2 26.3.1", "known_error": "In our tests against HSE06 with spin–orbit coupling, r²SCAN's mean masses were 8% off for the electrons of 12 semiconductors and 13% off for the holes of nine, which were mostly too light."}, "notes": ["A carrier's mass is the harmonic mean over directions.", "The distance to the next band is the least at one k-point, among the states within 0.1 eV of the edge.", "Coordinates of k are in the reciprocal axes of the conventional cell.", "The remaining notes are on the crystal's structure and ground state.", "Nearly all the compounds of Fr from which the hull is built are copies of like elements' compounds, so a missing competing phase is likelier than usual.", "The gap in r²SCAN is typically 20 to 30% too narrow, by our tests."], "structure": {"cell": {"a": 7.273, "c": 18.223}, "sites": [["Fr", "6c", 0, 0, 0.3736], ["Hf", "3a", 0, 0, 0], ["Te", "9d", 0.5, 0, 0.5], ["O", "18h", 0.1299, 0.8701, 0.1882], ["O", "18h", 0.1324, 0.8676, 0.9333]], "relaxed_in": "r²SCAN", "starting_structure": "a guess, made by putting other elements into another crystal's structure, with its cell estimated from like compounds, by learned potentials and a fit to DFT's volumes"}, "values": {"electron_mass_mₑ": 0.41, "electron_masses_by_direction_mₑ": {"in the ab plane": 0.43, "along c": 0.38}, "electron_density_of_states_mass_mₑ": 0.4, "effective_density_of_conduction_states_at_300_K_per_cm3": 6.4e+18, "conduction_bottom_at": "Γ", "distance_to_the_next_conduction_band_eV": 3.17, "hole_mass_mₑ": 2.9, "hole_masses_by_direction_mₑ": {"in the ab plane": 5.9, "along c": 1.4}, "hole_density_of_states_mass_mₑ": 8.4, "effective_density_of_valence_states_at_300_K_per_cm3": 6.1e+20, "valence_top_at": "near k = (0.2, 0, 1.4)", "distance_to_the_next_valence_band_eV": 0.0}, "ground_state": {"method": "r²SCAN", "program": "dft", "energy_above_hull_meV_per_atom": 0, "magnetic_order": "none"}, "run_times": {"this_property": ["r²SCAN single point with band energies, 3 runs (18 atoms, 50 k-points): from 18 s (bands at 1 k-point) to 26 s (bands at 22 k-points) on 4 vCPUs (Intel Xeon), summing to 69 s.", "r²SCAN single point with band energies, 4 runs (18 atoms, 50 k-points): from 19 s (bands at 196 k-points) to 44 s (bands at 320 k-points) on 16 vCPUs, summing to 2.1 min.", "BoltzTraP2, band interpolation and Boltzmann transport (18 atoms, 6 bands, 467 irreducible k-points): 13 s on 4 vCPUs (Intel Xeon).", "Together these used 39 vCPU-minutes."]}}